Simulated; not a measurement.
{"reaction": "VOCl3 + Si2H6 → V(SiH3O)(SiH3)Cl3", "what": "Addition in the gas: the Si–SiH3 bond of Si2H6 adds across V=O, with SiH3 going to V.", "about": "One reaction of two uncharged molecules in the gas. The first is a precursor for atomic layer or chemical vapour deposition, a fragment of one or the product of its earlier exchanges, and the other a co-reactant, etchant, by-product or radical that it may meet. Such reactions run where doses overlap, and are only analogues of those on a surface. The reaction was listed by rule, so the same pair may react faster in another way, and its molecules may never have been made. Each is taken as a monomer, though some, such as BH3 and many of Al's, dimerise. Formulas show which atoms are joined, and no multiple bonds.", "method": {"program": "PySCF 2.15.1, in Gaussian basis sets with density fitting. Elements beyond Kr have scalar-relativistic core potentials, and lighter ones no relativity.", "search": "The learned potential OrbMol-v2 searched each molecule's shapes, conformers and spins. It sought the path from random guesses with the bonds half made, and by drawing the free molecules together, and followed each saddle down on both sides. Isomers of one complex are taken to interconvert freely.", "structures": "The lowest few forms of each molecule and the lowest path's saddles were relaxed in ωB97X-D3(BJ), in def2-TZVP with def2-SVP on C and H. So were that path's intermediates, and the reactants' complex and the deepest one where the potential binds them by over 34 kJ/mol, in one whole spin. That functional also gave the harmonic vibrations (by finite differences), the dipoles, the Mayer bond orders and the Hirshfeld charges, whose free atoms are spherical, spin-restricted Hartree–Fock ones.", "energies": "Single points on those structures in def2-TZVPD, with no counterpoise correction. ωB97M-V is the main method, and each molecule has the spin that is lowest in it. Open shells are unrestricted, and so is a singlet saddle, pair's complex or molecule with a partly filled d shell, where ωB97X-D3(BJ) finds that lower. Those states were tested for stability only in that functional, from which the others start. The d⁰ molecules of Cr, Ru and Os were tested too, unless a doubt says otherwise, but are taken as open shells only where all four functionals prefer that by 8 kJ/mol or more, since exact exchange favours it. Other singlet molecules are restricted and untested. r²SCAN has no exact exchange, and usually puts barriers too low. Spin–orbit coupling is left out, but for the levels of free O, OH and halogen atoms, which are from separate first-order PBE0 runs in our DFT code.", "CCSD(T)": "On restricted Hartree–Fock orbitals with a frozen core, in def2-TZVPP, plus MP2's change on going to def2-QZVPP. It isn't extrapolated to a complete basis. Transition metals' outer s and p shells, and the d shells of Ga to Br and In to I, are correlated in these valence bases with no counterpoise correction, which overbinds their saddles and complexes (by up to 26 kJ/mol, or 39%, in a few tests in MP2).", "thermal_terms": "Ideal gases at 1 bar, of rigid rotors with unscaled harmonic vibrations, each in one conformer. The entropy of modes under about 100 cm⁻¹ is damped by Grimme's formula. All the methods share these terms.", "rates": "Transition-state theory from the free reactants over each saddle, with Eckart's tunnelling. That is in series with their meeting, as hard spheres 5 Å across, and with the products' parting, by detailed balance with such a meeting (or for a single product, with its falling apart at kT/h). They're forward rates, in the limit of high pressure, with any complex in a steady state. An error of 10 kJ/mol changes one eightfold at 300 °C. The shared entropies' error can be tenfold too, and isn't in the spread."}, "known_errors": ["Against measurements on small molecules, ωB97M-V missed three of our five marks. Its reaction enthalpies are off by 7 kJ/mol on average (8%) in 27 cases with no transition metal, which passed, and by 20 (24%) in 14 with one, which missed. Its 16 rates of abstraction are off threefold on average, which passed. Its 12 other rates are off twentyfold, and their changes between like cases by 106%, which missed. The worst are its only two of transition metals: Ti(NMe2)4 with NH3 is ten million times too slow, for no known reason, and Fe(CO)4 with H2, which changes spin, 20,000 times too fast. Its 20 activation energies are off by 7 kJ/mol (42%), which missed. In that order CCSD(T), which lacks that Ti case, is off by 6%, 16%, elevenfold, eightfold and 21%. Four more cases have no calculated rate. Nearly all the rates are of silanes and germanes, and none is of Mo, W, Ru, Rh or Ir, nor of an exchange between centres, a silylation, an addition to an oxo or a transfer of O.", "In 47 random cases with a rate, most of them small, a separate search from other random starts gave one over ten times higher in 1 (2%), by 300,000 times, and over ten times lower in 2.", "DFT refines only the potential's lowest saddle for a stage, unless that fails. "], "molecules": {"VOCl3": {"spin": "singlet", "charges_e": ["V +0.45"], "dipole_D": 0.34, "symmetry_number": 3}, "Si2H6": {"spin": "singlet", "reacting_bonds": ["Si–Si 2.33 Å, order 0.95"], "charges_e": ["Si +0.20"], "dipole_D": 0.0, "symmetry_number": 6}, "V(SiH3O)(SiH3)Cl3": {"spin": "singlet", "reacting_bonds": ["V–Si 2.50 Å, order 0.74", "Si–O 1.68 Å, order 0.93"], "charges_e": ["V +0.34", "Si +0.43"], "dipole_D": 3.08, "symmetry_number": 1}}, "the_parted_bond_in_the_product": "Si–Si 4.40 Å, order 0.00", "reaction_enthalpy_at_298_K_kJ_mol": {"ωB97M-V": -47.0, "PW6B95-D3(BJ)": -37.2, "PBE0-D3(BJ)": -22.8, "r²SCAN-D4": -1.5, "CCSD(T)": -21.3, "range": "45.5 kJ/mol, 175% of their mean size", "signs": "too near zero to tell"}, "of_which_zero_point_kJ_mol": 7.5, "reaction_entropy_at_298_K_J_mol_K": -137.4, "ωB97M-V_reaction_free_energy_at_1_bar_kJ_mol": {"100 °C": 5.5, "200 °C": 20.8, "300 °C": 36.1, "400 °C": 51.5}, "paths": [{"whole_spin": "singlet", "tries": 216, "path": "The lowest found. A lower one may exist.", "stages": [{"saddle_between": "the reactants' complex and the product, by descents in DFT", "imaginary_mode_cm-1": "308i", "enthalpy_over_the_free_reactants_at_298_K_kJ_mol": {"ωB97M-V": 110.7, "PW6B95-D3(BJ)": 97.8, "PBE0-D3(BJ)": 106.7, "r²SCAN-D4": 117.1, "CCSD(T)": 118.2, "range": "20.4 kJ/mol, 19% of their mean size", "signs": "agree"}, "of_which_zero_point_kJ_mol": 8.6, "entropy_at_298_K_J_mol_K": -178.1, "parting": ["Si–Si 2.66 Å, order 0.41"], "forming": ["V–Si 2.55 Å, order 0.60", "Si–O 2.14 Å, order 0.38"], "other_bonds_between_the_two": ["V–Si 2.70 Å, order 0.34"], "charge_on_the_first_reactants_atoms_e": -0.23, "structure_Å": "V 0.00 0.00 0.00; Cl -0.13 1.12 -1.85; Cl -0.51 1.69 1.35; Cl 1.53 -1.46 -0.69; O -1.18 -0.98 0.33; Si 1.82 0.02 1.79; H 1.61 0.71 3.07; H 2.78 -1.10 1.90; H 2.26 0.98 0.74; Si -0.27 -1.58 2.17; H -1.49 -1.08 2.81; H -0.28 -2.94 1.60; H 0.77 -1.61 3.24"}]}], "rates": {"°C": [100, 200, 300, 400], "log10_rate_constant_cm3_per_molecule_and_s": {"ωB97M-V": [-31.2, -27.8, -25.6, -24.0], "PW6B95-D3(BJ)": [-29.4, -26.4, -24.4, -22.9], "PBE0-D3(BJ)": [-30.7, -27.4, -25.2, -23.6], "r²SCAN-D4": [-32.1, -28.5, -26.1, -24.4], "CCSD(T)": [-32.3, -28.6, -26.2, -24.5], "range": [2.9, 2.2, 1.8, 1.6]}, "ωB97M-V_log10_chance_per_collision": [-21.8, -18.4, -16.2, -14.6], "ωB97M-V_limited_at_300_°C_by": "a saddle", "ωB97M-V_tunnelling_factor_at_the_highest_saddle": [1.1, 1.0, 1.0, 1.0]}, "doubts": ["A single product has to lose its energy in collisions, so at a reactor's low pressure the rate can be far lower, or the product may fall apart in another way.", "Some of these results are doubtful; see the notes after them."], "notes_on_the_results": {"doubts": ["In ωB97X-D3(BJ) V(SiH3O)(SiH3)Cl3 has a singlet form at least 74 kJ/mol lower, in which a new Cl–Si bond has formed, so it may not last."]}, "run_times": ["search over shapes, conformers and spins, with the learned potential OrbMol-v2, 3 runs (5 to 13 atoms): 15 to 51 s each on 4 vCPUs (AMD EPYC, Intel Xeon).", "ωB97X-D3(BJ) relaxations and vibrations, and single points in four functionals, in PySCF, 2 runs (5 to 13 atoms): 162 to 1,710 s each on 8 vCPUs (AMD EPYC).", "ωB97X-D3(BJ) relaxations and vibrations, and single points in four functionals, in PySCF (8 atoms): 60 s on 4 vCPUs (AMD EPYC).", "search for a reaction's path, with the learned potential OrbMol-v2, 2 runs (13 atoms): 206 to 298 s each on 16 vCPUs (Intel Xeon).", "ωB97X-D3(BJ) saddle search and vibrations, and single points in four functionals, in PySCF (13 atoms): 2,968 s on 8 vCPUs (AMD EPYC).", "CCSD(T) in a triple-zeta basis, and MP2 in that and a quadruple-zeta one, in PySCF, 2 runs (13 atoms): 2,755 to 3,050 s each on 16 vCPUs (AMD EPYC).", "CCSD(T) in a triple-zeta basis, and MP2 in that and a quadruple-zeta one, in PySCF (5 atoms): 396 s on 8 vCPUs (AMD EPYC).", "CCSD(T) in a triple-zeta basis, and MP2 in that and a quadruple-zeta one, in PySCF (8 atoms): 59 s on 4 vCPUs (AMD EPYC)."]}